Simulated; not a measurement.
{"formula": "Ba2Pt3Sn5", "space_group": "Ibam", "property": "plasma frequency and Fermi velocity", "method": {"name": "r²SCAN", "program": "The DFT code and BoltzTraP2 26.3.1", "known_error": "In our tests on 28 metals, its plasma frequencies missed the measured ones by 13% in the median and were mostly too high, most of all in the magnets Fe and FeSn, at 1.7 and 2.6 times the measured."}, "notes": ["BoltzTraP2 interpolated the bands from 10203 irreducible k-points. The sums over the Fermi surface are at 300 K, without spin–orbit coupling. The plasma frequency is Drude's, unscreened. All electrons are taken to have one mean free path λ, which isn't calculated. Correlations that make electrons heavier are left out."], "values": {"plasma_frequency_eV": 3.56, "rms_fermi_velocity_1e5_m_per_s": 5.76, "resistivity_times_mean_free_path_1e-16_ohm_m2": 23.6, "lowest_plasma_frequency_eV": 3.1, "highest_plasma_frequency_eV": 3.85, "resistivity_times_mean_free_path_along_best_axis_1e-16_ohm_m2": 20.8, "resistivity_times_mean_free_path_along_worst_axis_1e-16_ohm_m2": 31.3}, "structure": {"cell": {"a": 11.123, "b": 13.453, "c": 6.803}, "sites": [["Ba", "8j", 0.2443, 0.367, 0], ["Pt", "4a", 0, 0, 0.25], ["Pt", "8j", 0.1149, 0.6268, 0], ["Sn", "4b", 0.5, 0, 0.25], ["Sn", "8g", 0, 0.2489, 0.25], ["Sn", "8j", 0.1441, 0.1025, 0]], "relaxed_in": "r²SCAN", "starting_structure": "a guess, made by putting other elements into a known structure and scaling its cell"}, "ground_state": {"method": "r²SCAN", "program": "dft", "energy_above_hull_meV_per_atom": 9, "magnetic_order": "none"}, "notes_on_the_results": {"notes": ["The plasma frequency is 3.85 eV along b, 3.68 along c and 3.10 along a, with a root mean square of 3.56. On their own k-mesh, these sums have 0.37 states per eV and atom at the Fermi level.", "The resistivity times λ is 20.8 × 10⁻¹⁶ Ω m² along b, 21.4 along c and 31.3 along a, with a harmonic mean of 23.6."]}, "run_times": {"this_property": ["r²SCAN single point with band energies, 29 runs (20 atoms, 96 k-points): from 26 s (bands at 38 k-points) to 3.8 min (bands at 850 k-points) on 16 vCPUs, summing to 66 min.", "BoltzTraP2, band interpolation and Boltzmann transport, 5 runs (20 atoms, 7 bands): from 4 s (38 irreducible k-points) to 12 s (1,408 irreducible k-points) on 4 vCPUs (Intel Xeon), summing to 31 s.", "BoltzTraP2, band interpolation and Boltzmann transport, 2 runs (20 atoms, 7 bands): 46 s (4,017 irreducible k-points) and 5.8 min (10,203 irreducible k-points) on 32 vCPUs.", "Together these used 21 vCPU-hours."]}}